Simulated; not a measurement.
{"formula": "FrAcF4", "space_group": "P4/mmm", "property": "electric field gradients and quadrupole couplings", "method": {"name": "r²SCAN", "program": "our DFT code", "known_error": "In our tests on 74 crystals, 83 quadrupole couplings of various elements lay typically 10% from the measured ones, and within 25% four times in five, though small ones can be far off."}, "notes": ["The gradients are for atoms at rest. Vzz is the tensor's principal value of largest size.", "We haven't compared a gradient at Fr and Ac with measurement, so the known error doesn't cover it.", "The values leave out spin–orbit coupling.", "The remaining notes are on the crystal's structure and ground state.", "Nearly all the compounds of Fr from which the hull is built are copies of like elements' compounds, so a missing competing phase is likelier than usual.", "The gap of a halide in r²SCAN is typically 25 to 35% too narrow, by our tests.", "With spin–orbit coupling a gap in r²SCAN is usually too narrow, so it needn't be nearer the real one than the gap without."], "caution": "Some of these results are doubtful; see the notes after them.", "values": {"sites": {"Fr": {"Vzz_1e21_V_per_m2": -43.7, "asymmetry": 0.0}, "Ac": {"Vzz_1e21_V_per_m2": 17.9, "asymmetry": 0.0, "Vzz_axis": "along c"}, "F": {"Vzz_1e21_V_per_m2": 1.87, "asymmetry": 0.89}}}, "structure": {"cell": {"a": 4.261, "c": 7.183}, "sites": [["Fr", "1a", 0, 0, 0], ["Ac", "1d", 0.5, 0.5, 0.5], ["F", "4i", 0, 0.5, 0.3095]], "relaxed_in": "r²SCAN", "starting_structure": "a guess, made by putting other elements into another crystal's structure, with its cell estimated from like compounds, by learned potentials and a fit to DFT's volumes"}, "ground_state": {"method": "r²SCAN", "program": "our DFT code", "energy_above_hull_meV_per_atom": 10, "magnetic_order": "none"}, "repeats": [{"of": "a calculation of field gradients", "report": ["Electric field gradients at Ac, by VASP in r²SCAN, for the crystal at rest. Vzz is the tensor's principal value of largest size, in 10²¹ V/m², and η its asymmetry. Every atom is held where it was in our DFT code's calculation of the field gradients.", "Ac: Vzz = +18.1 along c and η = 0.", "Vzz at other sites: Fr −41.6, F +1.92 (with η = 0.89, so of unsure sign).", "In our tests in r²SCAN, gradients of over 10²¹ V/m² differed between the two codes by 2.5% in the median, and by 14% or more at one site in ten.", "The number of sites follows from the structure, which the repeat holds, so it isn't checked."]}], "notes_on_the_results": {"notes": ["Where the asymmetry is near 1, Vzz's sign and axis say little."]}, "run_times": {"this_property": ["Our DFT code, r²SCAN single point with electric field gradients (6 atoms, 294 k-points): 14 s on 4 vCPUs (Intel Xeon)."]}}